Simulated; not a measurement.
{"material": "amorphous Si₁₆Ga₁₃Te₅₆.₁Se₁₄.₉", "family": "chalcogenide glasses", "design": {"Ge": 0, "As": 0, "Sb": 0, "Si": 16, "Ga": 13, "chalcogens": {"Te": 79, "Se": 21}}, "nominal_atomic_percent": {"Si": 16, "Ga": 13, "Te": 56.09, "Se": 14.91}, "method": "One small cell of this glass, which a learned potential quenched from the melt. r²SCAN-D3 in the DFT code relaxed the atoms without spin, in a cell whose volume the potential had set, and HSE06 was run on the result. A gap lies between a cell's highest filled and lowest empty levels at Γ. The gap without tail states leaves about four orbitals per hundred atoms out of each band. The formation energy is from the elements' crystals, with no correction. The quench is many orders of magnitude faster than any real melt's, and the glass has no hydrogen or pores, so a deposited film may be denser or lighter. This composition may crystallise or unmix when it is really melted. In tests r²SCAN-D3 lowered the potential's resting cells by 20 to 75 meV/atom, so the potential's structures are approximate.", "check_against_measurements": "None of these values has been checked against measurements.", "atoms_in_the_cell": {"Ga": 12, "Se": 12, "Si": 13, "Te": 46}, "shows_crystalline_order": false, "formation_energy_ev_per_atom": -0.153, "r2scan_gap_ev": 0.188, "r2scan_gap_without_tail_states_ev": 1.273, "hse06_gap_ev": 0.302, "hse06_gap_without_tail_states_ev": 1.698, "relaxation": {"converged": true, "steps": 18, "energy_change_ev": -3.428, "largest_force_left_ev_per_angstrom": 0.033}, "structure_from_the_learned_potential": {"cubic_cell_side_angstrom": 14.238, "positions_angstrom": {"Ga": [[14.232, 8.992, 13.622], [10.658, 4.844, 6.635], [5.256, 6.276, 11.397], [7.269, 13.285, 10.326], [10.134, 12.138, 9.041], [2.737, 10.66, 0.085], [3.858, 7.711, 8.309], [10.474, 0.907, 0.022], [3.338, 6.522, 4.623], [11.773, 7.635, 4.212], [11.004, 3.407, 10.105], [6.884, 9.85, 8.446]], "Se": [[2.563, 5.071, 2.808], [0.64, 10.204, 1.581], [5.12, 10.716, 11.797], [6.805, 14.04, 12.575], [3.462, 7.627, 10.654], [0.096, 2.677, 5.512], [12.962, 5.324, 7.235], [3.534, 1.382, 12.231], [11.975, 5.019, 11.643], [2.796, 8.859, 4.367], [4.363, 4.957, 13.267], [10.63, 2.708, 5.455]], "Si": [[0.944, 6.454, 2.032], [6.975, 9.726, 10.841], [10.72, 4.09, 13.27], [9.332, 12.227, 1.301], [0.846, 1.074, 4.036], [12.729, 7.498, 7.776], [6.027, 12.097, 13.443], [12.31, 9.409, 10.334], [1.638, 1.493, 10.961], [2.009, 8.511, 2.309], [5.122, 11.271, 7.607], [12.421, 1.746, 6.432], [3.757, 3.563, 11.604]], "Te": [[7.822, 13.082, 5.703], [1.422, 10.552, 12.126], [1.505, 2.031, 1.745], [1.721, 0.103, 8.924], [9.576, 6.803, 5.327], [1.532, 3.977, 10.509], [13.21, 9.057, 5.857], [4.161, 12.714, 0.76], [12.375, 13.47, 6.095], [5.952, 6.15, 4.495], [6.118, 2.656, 6.831], [11.763, 9.15, 12.773], [8.774, 3.996, 2.347], [0.104, 8.063, 9.65], [11.298, 12.685, 14.032], [5.575, 4.075, 9.949], [3.98, 8.462, 0.746], [7.506, 7.492, 11.846], [8.956, 11.244, 11.316], [6.025, 4.257, 2.506], [0.58, 14.041, 0.399], [2.906, 10.144, 7.833], [7.591, 10.562, 0.517], [8.545, 0.321, 1.723], [13.066, 5.628, 3.101], [2.996, 0.156, 5.0], [12.717, 1.747, 8.978], [0.62, 6.443, 13.775], [6.371, 7.452, 7.617], [5.609, 11.552, 5.129], [2.504, 5.894, 7.016], [13.801, 0.758, 12.202], [9.141, 10.561, 7.155], [13.33, 13.579, 3.507], [9.257, 5.746, 0.266], [12.001, 2.86, 0.814], [11.097, 9.043, 2.086], [9.077, 0.264, 8.899], [5.008, 13.449, 8.879], [9.45, 2.2, 12.099], [12.646, 11.801, 9.614], [6.977, 1.316, 4.565], [10.059, 11.131, 3.48], [3.461, 2.676, 6.119], [10.563, 8.153, 8.954], [9.116, 4.411, 8.67]]}}, "structure_relaxed_by_dft": {"cubic_cell_side_angstrom": 14.238, "positions_angstrom": {"Ga": [[14.024, 9.19, 13.337], [10.532, 4.642, 6.684], [5.439, 6.05, 11.26], [7.214, 13.195, 10.749], [9.891, 12.002, 9.039], [2.362, 10.835, 13.985], [3.689, 7.804, 8.251], [10.335, 0.798, 14.184], [3.279, 7.247, 4.654], [11.812, 7.541, 4.133], [10.958, 3.318, 10.1], [6.738, 9.779, 8.377]], "Se": [[2.888, 5.637, 2.836], [0.276, 10.415, 1.247], [5.145, 10.547, 11.926], [6.77, 13.895, 12.976], [3.713, 7.569, 10.594], [14.049, 2.72, 5.308], [12.796, 5.282, 7.224], [3.672, 1.449, 12.614], [12.129, 4.837, 11.647], [2.387, 9.5, 4.163], [4.484, 4.978, 13.249], [10.402, 2.444, 5.635]], "Si": [[0.987, 6.612, 2.082], [6.907, 9.509, 10.788], [10.85, 4.022, 13.293], [9.519, 12.198, 1.179], [0.85, 0.999, 4.149], [12.556, 7.467, 7.705], [6.073, 11.819, 13.613], [12.18, 9.374, 10.249], [1.913, 1.321, 11.187], [1.615, 8.833, 2.225], [5.083, 11.371, 7.624], [12.355, 1.595, 6.432], [3.939, 3.506, 11.637]], "Te": [[8.223, 12.463, 5.337], [1.123, 10.779, 11.787], [1.91, 1.956, 2.041], [2.275, 13.499, 9.739], [9.544, 6.376, 4.924], [1.772, 3.661, 10.294], [12.889, 9.122, 5.854], [4.187, 12.095, 1.052], [12.555, 13.361, 6.019], [5.847, 7.83, 4.746], [5.793, 3.019, 6.577], [11.564, 8.901, 12.663], [10.012, 4.286, 2.733], [14.211, 8.022, 9.526], [11.318, 12.678, 13.716], [5.828, 3.744, 10.007], [3.346, 8.365, 0.265], [7.632, 7.345, 11.812], [8.813, 11.097, 11.309], [7.222, 3.797, 2.307], [0.967, 14.142, 0.433], [2.846, 10.301, 7.702], [7.763, 10.439, 0.694], [8.672, 0.185, 1.889], [13.258, 5.565, 3.182], [2.532, 0.135, 5.84], [12.59, 1.585, 8.973], [1.175, 6.805, 13.682], [6.218, 7.353, 7.412], [5.517, 12.176, 5.228], [2.281, 6.181, 6.79], [13.964, 0.966, 12.479], [9.115, 10.234, 7.157], [13.368, 13.583, 3.345], [9.667, 5.856, 0.403], [12.004, 2.655, 0.874], [10.903, 8.826, 2.05], [8.67, 0.065, 8.891], [5.047, 13.622, 9.037], [9.321, 2.315, 12.181], [12.435, 11.778, 9.508], [6.459, 1.931, 4.109], [10.6, 11.227, 3.297], [3.047, 2.943, 6.299], [10.365, 8.014, 9.005], [9.077, 4.531, 8.8]]}}, "run_times": ["a learned potential's quench at 0.5 K/ps in LAMMPS, 4 melts to a run, 4 runs (399 to 401 atoms): 6,727 to 6,851 s each on 4 vCPUs (AMD EPYC).", "a learned potential's quench of 6 small cells in LAMMPS (80 atoms): 259 s on 4 vCPUs (AMD EPYC).", "r²SCAN-D3 relaxation, 6 runs (78 to 83 atoms): 226 to 518 s each on 16 vCPUs (AMD EPYC).", "r²SCAN-D3 single point, 6 runs (78 to 83 atoms): 16 to 31 s each on 16 vCPUs (AMD EPYC, Intel Xeon).", "HSE06 single point, 6 runs (78 to 83 atoms): 39 to 78 s each on 16 vCPUs (AMD EPYC, Intel Xeon)."]}